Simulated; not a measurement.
{"formula": "La2Pt4In3Ge", "space_group": "P-4m2", "property": "Bader charges", "method": {"name": "r²SCAN, with Bader's analysis of the density", "program": "our DFT code", "known_error": "In our tests on over 100 crystals, our DFT code's and VASP's mean charges of an element differed by 0.01 e in the median, and by about 0.3 e at most, in perchlorates, where our DFT code's match a calculation with all the electrons."}, "notes": ["Sites are numbered by element in the order of the structure's list, and are given only where an element's atoms differ by 0.05 e or more.", "A Bader charge is not an oxidation state: in a salt it's usually smaller, and in an alloy it also counts how the atoms share the space.", "Our own script averages the atoms' charges, and gives any maximum of the density on a bond between two like atoms of a non-metal or metalloid to those atoms.", "Electrons between the atoms, as in an electride, count as an atom's unless the density has a maximum there.", "The values leave out spin–orbit coupling."], "values": {"mean_charges_e": {"La": 1.68, "Pt": -1.26, "In": 0.51, "Ge": 0.11}, "charges_of_unlike_sites_e": {"Pt1": -1.13, "Pt2": -1.14, "Pt3": -1.38}, "mean_basin_volumes_Å3": {"La": 22.9, "Pt": 25.7, "In": 18.2, "Ge": 18.3}}, "structure": {"cell": {"a": 4.658, "c": 10.214}, "sites": [["La", "2g", 0, 0.5, 0.2469], ["Pt", "1a", 0, 0, 0], ["Pt", "1b", 0.5, 0.5, 0], ["Pt", "2g", 0, 0.5, 0.6167], ["In", "1c", 0.5, 0.5, 0.5], ["In", "2g", 0, 0.5, 0.8728], ["Ge", "1d", 0, 0, 0.5]], "relaxed_in": "r²SCAN", "starting_structure": "a guess, made by putting other elements into a known structure and scaling its cell"}, "ground_state": {"method": "r²SCAN", "program": "our DFT code", "energy_above_hull_meV_per_atom": 90, "magnetic_order": "none"}, "run_times": {"this_property": ["Our DFT code, r²SCAN single point with Bader charges (10 atoms, 384 k-points): 37 s on 4 vCPUs (AMD EPYC)."]}}